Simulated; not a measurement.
{"property": "nucleation of a metal on a surface: a small cluster, flat against heaped", "metal": "Ir", "atoms": 6, "substrate": "bare monoclinic HfO₂(-111)", "series": ["Ir clusters on bare monoclinic HfO₂(-111), by the number of atoms", "Clusters of 6 atoms on bare monoclinic HfO₂(-111), by the metal", "Clusters of 6 Ir atoms, by the substrate"], "slab": "The slab was cut from the bulk crystal, with 3 trilayers, of which the lowest is held. Its back is bare and relaxed. Its cell has 108 atoms.", "method": "Plane-wave PAW DFT, with a dipole correction, a 2×2 k-mesh and 0.03 eV of Gaussian smearing, from which the energies are extrapolated to none. r²SCAN+rVV10 (cutoff 570 eV) chose the structures. PBEsol (510 eV) and rev-vdW-DF2 (510 eV) relaxed those again wherever they give a value, with no wider search. All are on r²SCAN+rVV10's lattice. HSE06+D3(BJ) (510 eV) gives single points on r²SCAN+rVV10's structures. In the DFT code each final energy had a search for lower electronic states with collinear spins, which doesn't try every magnetic order. There is no spin–orbit, zero-point or thermal term, and no vibrations were calculated. The free atom is in each method's lowest state, which needn't be the real atom's.", "search": "The learned potentials PET-MAD-S v1.6.0 and PET-OMat-S v1.0.0 (with D3) and a third one relaxed 490 random, grown and altered starts, and any that split or came within 4.3 Å of its periodic image was dropped. r²SCAN+rVV10 at 450 eV on a 1×1 k-mesh shifted off Γ began to relax 26 of their low structures, and went on with 9, of which 5 had the full settings. A potential also chose some of the relaxations' steps, but every structure here ends on DFT's own forces (at most 0.06 eV/Å, or 0.08 in the other relaxed methods). In rev-vdW-DF2 the lone adatom is a lower one, at another site or spin than the one that is printed, from a separate search for its diffusion in the same cell. The clusters had no such search, so that is left out of the agreement on the binding's sign.", "definitions": "A cluster is heaped if an atom sits on top of others, or stands over 1.2 Å above one and clearly further from the slab, so an upright one counts. Any other is called flat, and can be tilted, puckered or even three-dimensional. Either may be a saddle. One under which a bond of the slab has parted counts apart, as reacted. Reactions, alloying and defects weren't searched for. But for their difference, the energies are of the lower of flat and heaped, and a positive binding is a gain.", "known_errors": "This method missed our own marks against measurements. In r²SCAN+rVV10, dimers' binding on metals had a median error of 47% (0.09 eV; always guessing the measured median gives 34%), too strong in 6 of 14, with the right sign in 10 of 11 changes over 0.1 eV. Lone atoms' binding, nearly all on metals, had a median error of 26% (0.53 eV; always guessing the measured median gives 15%), too strong in 21 of 26, with the right sign in 48 of 62 changes over 0.1 eV. Whether the flat cluster of six is the lower gave the observed wetting in 50 of 59 pairs, and wrongly said 'wets' in 9 and 'does not wet' in 0, while guessing that metals alone are wetted gets 50. No nitride, silica or passivated face was among these. A search of twice the effort from another seed, on 25 random pairs of this sort, ended over 0.1 eV lower for 8 of 129 structures and as much higher for 1 (by at most 1.2 eV, or 11% of that one's binding against free atoms). It found 6 forms that the first hadn't, and missed 3. With a denser mesh (and a metal one layer thicker) or a wider sheet, the binding per atom of 12 clusters of four against free atoms moved by at most 0.09 eV (2%). Heaped less flat moved by at most 0.11 eV (10% of its mean size), but for one case whose new search missed the lowest heap, by 2.0 eV.", "doubts": ["Some of these results are doubtful; see the notes after them."], "energies_eV": {"heaped less flat, for the whole cluster (positive if flat is lower)": {"r²SCAN+rVV10": 0.07, "PBEsol": 0.03, "rev-vdW-DF2": 0.28, "HSE06+D3(BJ)": -0.26}, "binding per atom, against lone adatoms": {"r²SCAN+rVV10": 2.13, "PBEsol": 2.33, "rev-vdW-DF2": 2.22, "HSE06+D3(BJ)": 1.96}, "binding of the last atom, against a lone adatom": {"r²SCAN+rVV10": 2.36, "PBEsol": 2.52, "rev-vdW-DF2": 2.59}, "energy per atom over the bulk metal": {"r²SCAN+rVV10": 2.45, "PBEsol": 2.53, "rev-vdW-DF2": 2.36}, "binding per atom, against free atoms": {"r²SCAN+rVV10": 5.13, "PBEsol": 5.84, "rev-vdW-DF2": 5.35, "HSE06+D3(BJ)": 4.69}, "binding against two clusters, of 4 and 2 atoms": {"r²SCAN+rVV10": 2.67, "PBEsol": 2.72, "rev-vdW-DF2": 2.9, "HSE06+D3(BJ)": 2.32}, "binding against two clusters, of 3 and 3 atoms": {"r²SCAN+rVV10": 2.6, "PBEsol": 2.6, "rev-vdW-DF2": 2.64}}, "agreement_on_the_sign": {"heaped less flat, for the whole cluster (positive if flat is lower)": "the methods disagree", "binding per atom, against lone adatoms": "all 3 methods agree"}, "reacted_over_the_lowest_intact_in_r²SCAN+rVV10_eV": -0.29, "structures_in_r²SCAN+rVV10": {"surface_cell_ang": [[11.87, 0.0], [-4.94, 11.03]], "flat": {"shape": "planar", "raised_atoms": 0, "distances_between_neighbours_ang": [2.33, 2.35, 2.37, 2.38, 2.41, 2.43, 2.52, 2.54, 3.19], "each_atom's_nearest_in_the_slab_ang": ["Hf 3.01, O 3.09, O 3.42", "Hf 2.98, Hf 3.00, O 3.09, O 3.20", "O 1.94", "Hf 3.10, O 3.11, Hf 3.13, O 3.24", "O 1.92", "O 1.92"], "heights_over_the_clean_slab's_highest_atom_but_H_ang": [1.65, 1.31, 1.27, 1.41, 1.37, 0.92], "largest_move_of_a_slab_atom_but_H_ang": 0.72, "bader_charge_e": -0.23, "atoms'_Hirshfeld_moments_muB": [0.5, 0.6, 0.4, 0.4, 0.2, -0.2], "moment_of_the_cell_muB": 2.0, "highest_filled_and_lowest_empty_level_on_the_mesh_from_the_vacuum_eV": [-5.32, -4.74], "binding_within_the_cluster_lifted_off_and_frozen_eV": 21.94, "binding_of_that_frozen_cluster_to_the_slab_eV": 8.84, "distance_to_its_periodic_image_ang": 7.1, "atoms_from_its_middle_ang": ["Ir 1.04 -1.65 0.33", "Ir 0.52 0.79 -0.01", "Ir -1.17 2.50 -0.05", "Ir -1.97 0.31 0.09", "Ir 2.79 -0.08 0.05", "Ir -1.21 -1.86 -0.40"], "nearest_slab_atoms_ang": ["O 4.18 0.36 -1.20", "O -2.22 -3.28 -1.22", "O -1.55 4.01 -1.20", "Hf 2.41 1.32 -2.26", "Hf -0.56 -0.21 -2.62", "O -2.57 -0.87 -2.72", "O 1.51 -0.66 -2.56", "Hf -0.43 3.20 -2.88", "O -1.74 1.60 -2.87", "Hf 1.91 -2.64 -2.38", "O -0.22 -2.28 -3.24", "Hf -3.65 0.96 -2.47", "O 1.40 3.25 -1.86", "Hf -3.83 -2.42 -2.31", "O 0.69 -4.31 -1.78"]}, "heaped": {"shape": "three-dimensional", "raised_atoms": 1, "distances_between_neighbours_ang": [2.41, 2.44, 2.45, 2.46, 2.47, 2.48, 2.49, 2.55, 2.66, 2.67], "each_atom's_nearest_in_the_slab_ang": ["O 1.97", "O 2.11", "O 2.27", "Hf 4.11", "O 2.09", "O 2.03"], "heights_over_the_clean_slab's_highest_atom_but_H_ang": [1.26, 0.91, 1.24, 2.57, 1.07, 1.16], "largest_move_of_a_slab_atom_but_H_ang": 0.63, "bader_charge_e": -0.06, "atoms'_Hirshfeld_moments_muB": [0.6, 0.4, 0.8, 0.1, 0.7, 1.1], "moment_of_the_cell_muB": 4.0, "highest_filled_and_lowest_empty_level_on_the_mesh_from_the_vacuum_eV": [-4.89, -4.33], "binding_within_the_cluster_lifted_off_and_frozen_eV": 21.84, "binding_of_that_frozen_cluster_to_the_slab_eV": 8.87, "distance_to_its_periodic_image_ang": 8.2, "atoms_from_its_middle_ang": ["Ir -0.35 -2.24 -0.11", "Ir 1.59 -0.86 -0.46", "Ir -1.98 -0.39 -0.13", "Ir 0.05 0.04 1.20", "Ir 1.61 1.59 -0.29", "Ir -0.92 1.85 -0.20"], "nearest_slab_atoms_ang": ["O -0.89 -3.74 -1.27", "O -0.48 3.52 -1.28", "O 2.62 2.85 -1.62", "O 2.88 -1.16 -2.09", "O -3.56 -0.95 -1.66", "Hf 0.62 -0.62 -2.81", "Hf -2.41 0.67 -2.56", "O -3.06 2.75 -1.97", "Hf 0.81 2.76 -2.84", "O -0.49 1.20 -3.08", "O -1.31 -1.24 -2.92", "Hf 3.81 0.81 -2.18", "Hf -2.47 -2.78 -2.29", "O 1.99 0.96 -3.48"]}, "reacted": {"shape": "three-dimensional", "distances_between_neighbours_ang": [2.39, 2.4, 2.41, 2.45, 2.45, 2.48, 2.52, 2.54, 2.63, 3.18], "each_atom's_nearest_in_the_slab_ang": ["Hf 4.33", "O 2.23", "O 1.99", "O 1.99", "O 2.13", "O 2.16"], "heights_over_the_clean_slab's_highest_atom_but_H_ang": [2.76, 1.35, 1.16, 0.92, 1.25, 1.01], "slab_bonds_parted": {"Hf–O": 1}, "largest_move_of_a_slab_atom_but_H_ang": 1.08, "bader_charge_e": -0.04, "atoms'_Hirshfeld_moments_muB": [-0.1, 0.3, 0.6, 0.5, 0.1, 0.3], "moment_of_the_cell_muB": 2.0, "highest_filled_and_lowest_empty_level_on_the_mesh_from_the_vacuum_eV": [-4.76, -4.22], "distance_to_its_periodic_image_ang": 7.7, "atoms_from_its_middle_ang": ["Ir 0.40 -0.25 1.35", "Ir -1.61 -0.59 -0.06", "Ir 0.18 -2.19 -0.25", "Ir -1.72 1.77 -0.49", "Ir 0.64 1.66 -0.16", "Ir 2.11 -0.40 -0.40"], "nearest_slab_atoms_ang": ["O -2.70 3.28 -1.33", "O -0.05 -3.83 -1.36", "O 0.48 3.43 -1.34", "O 3.46 -1.21 -1.88", "O -2.92 -1.24 -1.74", "Hf 1.39 -0.78 -2.83", "Hf -1.61 0.26 -2.68", "O -0.57 -1.47 -2.98", "Hf -1.75 -3.03 -2.30", "O 0.25 1.01 -3.05", "Hf 1.55 2.61 -2.90", "Hf 4.47 0.75 -2.22", "Hf -1.07 4.49 -2.27", "O -3.57 1.01 -3.22"]}}, "states_in_HSE06+D3(BJ)": {"flat": {"moment_of_the_cell_muB": 2.0, "highest_filled_and_lowest_empty_level_on_the_mesh_from_the_vacuum_eV": [-5.61, -4.34]}, "heaped": {"moment_of_the_cell_muB": 4.0, "highest_filled_and_lowest_empty_level_on_the_mesh_from_the_vacuum_eV": [-5.04, -3.84]}, "clean slab": {"band_edges_from_the_vacuum_on_a_2x2_mesh_through_Gamma_eV": [-7.52, -1.91]}, "D3's_part_of_heaped_less_flat_which_can_jump_with_coordination_eV": 0.03}, "lone_adatom": {"binding_against_the_free_atom_eV": {"r²SCAN+rVV10": 3.0, "PBEsol": 3.51, "rev-vdW-DF2": 3.12, "HSE06+D3(BJ)": 2.73}, "in_r²SCAN+rVV10": {"each_atom's_nearest_in_the_slab_ang": ["O 1.99, O 2.19"], "heights_over_the_clean_slab's_highest_atom_but_H_ang": [0.43], "largest_move_of_a_slab_atom_but_H_ang": 0.43, "bader_charge_e": -0.08, "atoms'_Hirshfeld_moments_muB": [0.7], "moment_of_the_cell_muB": 1.0, "highest_filled_and_lowest_empty_level_on_the_mesh_from_the_vacuum_eV": [-5.19, -3.68]}}, "free_atom's_unpaired_electrons": {"r²SCAN+rVV10": 3.0, "PBEsol": 3.0, "rev-vdW-DF2": 3.0, "HSE06+D3(BJ)": 3.0}, "bulk_metal_cohesive_energy_eV": {"r²SCAN+rVV10": 7.58, "PBEsol": 8.38, "rev-vdW-DF2": 7.71}, "clean_slab_in_r²SCAN+rVV10": {"band_edges_from_the_vacuum_on_a_2x2_mesh_through_Gamma_eV": [-6.84, -2.35]}, "other_runs": "Those of the lone adatom, the clean slab and the other references are in this pair's record of two atoms, and each smaller cluster's in its own.", "notes_on_the_results": {"doubts": ["With 1, 2, 3 and 6 Ir a reacted structure lies lower in r²SCAN+rVV10, so the intact ones that the energies use are only metastable.", "The program questioned the state or energy of the flat cluster in HSE06+D3(BJ) (unconfirmed_state)."]}, "run_times": ["relaxations with a learned potential, and not DFT, 5 runs (114 atoms): 1 to 41 s each on one shared H100.", "search for a cluster's structures on the learned potential PET-MAD-S v1.6.0 (114 atoms): 792 s on 8 vCPUs (Intel Xeon).", "search for a cluster's structures on the learned potential PET-OMat-S v1.0.0 (114 atoms): 521 s on 8 vCPUs (Intel Xeon).", "r²SCAN+rVV10 points of a first look at a cluster, in the DFT code, 13 runs (114 atoms): 368 to 1,173 s each on 8 vCPUs (AMD EPYC, Intel Xeon).", "r²SCAN+rVV10 points of a first look at a cluster (first steps chosen on PET-MAD-S v1.6.0, corrected to them), in the DFT code, 8 runs (114 atoms): 378 to 1,154 s each on 8 vCPUs (AMD EPYC, Intel Xeon).", "r²SCAN+rVV10 points of a first look at a cluster (first steps chosen on PET-OMat-S v1.0.0, corrected to them), in the DFT code, 5 runs (114 atoms): 413 to 1,070 s each on 8 vCPUs (AMD EPYC, Intel Xeon).", "r²SCAN+rVV10 points that relax a cluster (first steps chosen on PET-OMat-S v1.0.0, corrected to them), in the DFT code, 2 runs (114 atoms): 503 to 949 s each on 8 vCPUs (AMD EPYC, Intel Xeon).", "r²SCAN+rVV10 points that relax a cluster (first steps chosen on PET-MAD-S v1.6.0, corrected to them), in the DFT code, 3 runs (114 atoms): 1,277 to 1,819 s each on 8 vCPUs (AMD EPYC, Intel Xeon).", "r²SCAN+rVV10 points that relax a cluster, in the DFT code, 4 runs (114 atoms): 312 to 565 s each on 8 vCPUs (AMD EPYC).", "r²SCAN+rVV10 points that relax a cluster, with the search for lower states (first steps chosen on PET-OMat-S v1.0.0, corrected to them), in the DFT code, 2 runs (114 atoms): 2,260 to 5,548 s each on 16 vCPUs (AMD EPYC, Intel Xeon).", "r²SCAN+rVV10 points that relax a cluster, with the search for lower states (first steps chosen on PET-MAD-S v1.6.0, corrected to them), in the DFT code (114 atoms): 3,538 s on 16 vCPUs (Intel Xeon).", "r²SCAN+rVV10 points that relax a cluster, with the search for lower states, in the DFT code, 2 runs (114 atoms): 1,819 to 2,905 s each on 16 vCPUs (Intel Xeon).", "PBEsol points that relax a cluster, with the search for lower states (first steps chosen on PET-OMat-S v1.0.0, corrected to them), in the DFT code, 2 runs (114 atoms): 727 to 928 s each on 16 vCPUs (AMD EPYC).", "rev-vdW-DF2 points that relax a cluster, with the search for lower states (first steps chosen on PET-OMat-S v1.0.0, corrected to them), in the DFT code, 2 runs (114 atoms): 721 to 1,178 s each on 16 vCPUs (AMD EPYC).", "HSE06+D3(BJ) single point of a cluster on its slab, with the search for lower states, in the DFT code, 2 runs (114 atoms): 374 to 507 s each on one H200.", "r²SCAN+rVV10 single points of a cluster lifted off its slab, with the search for lower states, in the DFT code, 2 runs (6 atoms): 425 to 473 s each on 8 vCPUs (AMD EPYC)."]}